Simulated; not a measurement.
{"series": "Slip in wurtzite ZnS", "what_changes": "the fault or slip", "about": "These values are gathered from the members' own records, and the series may have further members that aren't given here. A pair of members is compared in the methods that have both. The methods disagree on it if two put it in opposite orders, each by more than any stated margin, and it's otherwise too close to tell if one is within that margin. Signs are counted likewise. A percentage is null where the mean size is within the margin. Agreement between methods doesn't show that they're right.", "quantities": [{"quantity": "the highest energy on the straight path, in mJ/m²", "methods_and_checks": ["r²SCAN relaxed a member in the DFT code, with plane waves and PAW, and any other functional is a single point on that structure, scaled to its own volume but for HSE06 and TASK. The energy of slip hasn't been checked against measurements."], "members": [{"member": "slip by 1/3[-1 -1 2 3] on (1 1 -2 2)", "r2SCAN": 1320.0, "HSE06": 1259.0, "PBEsol": 1324.0, "LDA": 1459.0}, {"member": "slip by 1/3[-1 2 -1 0] on (1 0 -1 0)", "r2SCAN": 929.0, "HSE06": 890.0, "PBEsol": 911.0, "LDA": 980.0}, {"member": "slip by 1/3[-1 2 -1 0] on (1 0 -1 0), between its closer planes", "r2SCAN": 1205.0, "HSE06": 1153.0, "PBEsol": 1229.0, "LDA": 1354.0}, {"member": "slip by 1/3[1 -1 0 0] on (0 0 0 1), in the glide set", "r2SCAN": 770.0, "HSE06": 772.0, "PBEsol": 800.0, "LDA": 876.0}, {"member": "slip by 1/3[2 -1 -1 0] on (0 0 0 1), in the shuffle set", "r2SCAN": 977.0, "HSE06": 954.0, "PBEsol": 931.0, "LDA": 989.0}, {"member": "slip by [0 0 0 1] on (1 0 -1 0)", "note": "A relaxation ended before it had converged. On the straight path the crystal came apart at 0.31, 0.38, 0.44 and 0.50 of the vector, so the energy there is that of two constrained faces, and no barrier to slip.", "r2SCAN": 1457.0, "HSE06": 1315.0, "PBEsol": 1432.0, "LDA": 1653.0}], "agreement": {"margin": 5.0, "all methods": {"on_each_member's_sign": {"agree": 6, "disagree": 0}, "on_each_pair's_order": {"agree": 15, "disagree": 0}}, "HSE06 against r2SCAN": {"on_each_member's_sign": {"agree": 6, "disagree": 0}, "on_each_pair's_order": {"agree": 15, "disagree": 0}, "mean_difference": -52.5, "mean_absolute_difference_as_percent_of_the_mean_size": 4.8, "mean_absolute_difference_in_changes_between_members_as_percent_of_their_mean_size": 17.5}, "PBEsol against r2SCAN": {"on_each_member's_sign": {"agree": 6, "disagree": 0}, "on_each_pair's_order": {"agree": 15, "disagree": 0}, "mean_difference": -5.17, "mean_absolute_difference_as_percent_of_the_mean_size": 2.2, "mean_absolute_difference_in_changes_between_members_as_percent_of_their_mean_size": 11.4}, "LDA against r2SCAN": {"on_each_member's_sign": {"agree": 6, "disagree": 0}, "on_each_pair's_order": {"agree": 15, "disagree": 0}, "mean_difference": 109.0, "mean_absolute_difference_as_percent_of_the_mean_size": 9.8, "mean_absolute_difference_in_changes_between_members_as_percent_of_their_mean_size": 25.8}}}, {"quantity": "the highest energy on the path that relaxes sideways, in mJ/m²", "methods_and_checks": ["r²SCAN relaxed a member in the DFT code, with plane waves and PAW, and any other functional is a single point on that structure, scaled to its own volume but for HSE06 and TASK. The energy of slip hasn't been checked against measurements."], "members": [{"member": "slip by 1/3[-1 -1 2 3] on (1 1 -2 2)", "r2SCAN": 1195.0, "HSE06": 1137.0, "PBEsol": 1205.0, "LDA": 1341.0}, {"member": "slip by 1/3[-1 2 -1 0] on (1 0 -1 0)", "r2SCAN": 799.0, "HSE06": 758.0, "PBEsol": 809.0, "LDA": 907.0}, {"member": "slip by 1/3[-1 2 -1 0] on (1 0 -1 0), between its closer planes", "r2SCAN": 1083.0, "HSE06": 1043.0, "PBEsol": 1114.0, "LDA": 1238.0}, {"member": "slip by 1/3[2 -1 -1 0] on (0 0 0 1), in the shuffle set", "r2SCAN": 858.0, "HSE06": 855.0, "PBEsol": 809.0, "LDA": 854.0}], "agreement": {"margin": 5.0, "all methods": {"on_each_member's_sign": {"agree": 4, "disagree": 0}, "on_each_pair's_order": {"agree": 5, "disagree": 1}}, "HSE06 against r2SCAN": {"on_each_member's_sign": {"agree": 4, "disagree": 0}, "on_each_pair's_order": {"agree": 6, "disagree": 0}, "mean_difference": -35.5, "mean_absolute_difference_as_percent_of_the_mean_size": 3.6, "mean_absolute_difference_in_changes_between_members_as_percent_of_their_mean_size": 11.7}, "PBEsol against r2SCAN": {"on_each_member's_sign": {"agree": 4, "disagree": 0}, "on_each_pair's_order": {"agree": 5, "disagree": 0, "too_close_to_tell": 1}, "mean_difference": 0.5, "mean_absolute_difference_as_percent_of_the_mean_size": 2.5, "mean_absolute_difference_in_changes_between_members_as_percent_of_their_mean_size": 17.0}, "LDA against r2SCAN": {"on_each_member's_sign": {"agree": 4, "disagree": 0}, "on_each_pair's_order": {"agree": 5, "disagree": 1}, "mean_difference": 101.0, "mean_absolute_difference_as_percent_of_the_mean_size": 10.5, "mean_absolute_difference_in_changes_between_members_as_percent_of_their_mean_size": 36.4}}}]}